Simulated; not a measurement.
{"reaction": "MoO2I2 + Al(C2H5)3 → MoO2(C2H5)I + Al(C2H5)2I", "what": "Exchange of ligands in the gas: I on Mo changes places with C2H5 on the Al of Al(C2H5)3.", "about": "One reaction of two uncharged molecules in the gas. The first is a precursor for atomic layer or chemical vapour deposition, a fragment of one or the product of its earlier exchanges, and the other a co-reactant, etchant, by-product or radical that it may meet. Such reactions run where doses overlap, and are only analogues of those on a surface. The reaction was listed by rule, so the same pair may react faster in another way, and its molecules may never have been made. Each is taken as a monomer, though some, such as BH3 and many of Al's, dimerise. Formulas show which atoms are joined, and no multiple bonds.", "method": {"program": "PySCF 2.15.1, in Gaussian basis sets with density fitting. Elements beyond Kr have scalar-relativistic core potentials, and lighter ones no relativity.", "search": "The learned potential OrbMol-v2 searched each molecule's shapes, conformers and spins. It sought the path from random guesses with the bonds half made, and by drawing the free molecules together, and followed each saddle down on both sides. Isomers of one complex are taken to interconvert freely.", "structures": "The lowest few forms of each molecule and the lowest path's saddles were relaxed in ωB97X-D3(BJ), in def2-TZVP with def2-SVP on C and H. So were that path's intermediates, and the reactants' complex and the deepest one where the potential binds them by over 34 kJ/mol, in one whole spin. That functional also gave the harmonic vibrations (by finite differences), the dipoles, the Mayer bond orders and the Hirshfeld charges, whose free atoms are spherical, spin-restricted Hartree–Fock ones.", "energies": "Single points on those structures in def2-TZVPD, with no counterpoise correction. ωB97M-V is the main method, and each molecule has the spin that is lowest in it. Open shells are unrestricted, and so is a singlet saddle, pair's complex or molecule with a partly filled d shell, where ωB97X-D3(BJ) finds that lower. Those states were tested for stability only in that functional, from which the others start. The d⁰ molecules of Cr, Ru and Os were tested too, unless a doubt says otherwise, but are taken as open shells only where all four functionals prefer that by 8 kJ/mol or more, since exact exchange favours it. Other singlet molecules are restricted and untested. r²SCAN has no exact exchange, and usually puts barriers too low. Spin–orbit coupling is left out, but for the levels of free O, OH and halogen atoms, which are from separate first-order PBE0 runs in our DFT code.", "CCSD(T)": "On restricted Hartree–Fock orbitals with a frozen core, in def2-TZVPP, plus MP2's change on going to def2-QZVPP. It isn't extrapolated to a complete basis. Transition metals' outer s and p shells, and the d shells of Ga to Br and In to I, are correlated in these valence bases with no counterpoise correction, which overbinds their saddles and complexes (by up to 26 kJ/mol, or 39%, in a few tests in MP2).", "thermal_terms": "Ideal gases at 1 bar, of rigid rotors with unscaled harmonic vibrations, each in one conformer. The entropy of modes under about 100 cm⁻¹ is damped by Grimme's formula. All the methods share these terms.", "rates": "Transition-state theory from the free reactants over each saddle, with Eckart's tunnelling. That is in series with their meeting, as hard spheres 5 Å across, and with the products' parting, by detailed balance with such a meeting (or for a single product, with its falling apart at kT/h). They're forward rates, in the limit of high pressure, with any complex in a steady state. An error of 10 kJ/mol changes one eightfold at 300 °C. The shared entropies' error can be tenfold too, and isn't in the spread."}, "known_errors": ["Against measurements on small molecules, ωB97M-V missed three of our five marks. Its reaction enthalpies are off by 7 kJ/mol on average (8%) in 27 cases with no transition metal, which passed, and by 20 (24%) in 14 with one, which missed. Its 16 rates of abstraction are off threefold on average, which passed. Its 12 other rates are off twentyfold, and their changes between like cases by 106%, which missed. The worst are its only two of transition metals: Ti(NMe2)4 with NH3 is ten million times too slow, for no known reason, and Fe(CO)4 with H2, which changes spin, 20,000 times too fast. Its 20 activation energies are off by 7 kJ/mol (42%), which missed. In that order CCSD(T), which lacks that Ti case, is off by 6%, 16%, elevenfold, eightfold and 21%. Four more cases have no calculated rate. Nearly all the rates are of silanes and germanes, and none is of Mo, W, Ru, Rh or Ir, nor of an exchange between centres, a silylation, an addition to an oxo or a transfer of O.", "In 47 random cases with a rate, most of them small, a separate search from other random starts gave one over ten times higher in 1 (2%), by 300,000 times, and over ten times lower in 2.", "DFT refines only the potential's lowest saddle for a stage, unless that fails. "], "molecules": {"MoO2I2": {"spin": "singlet", "reacting_bonds": ["Mo–I 2.57 Å, order 1.12"], "charges_e": ["Mo +0.75"], "dipole_D": 1.74, "symmetry_number": 2}, "Al(C2H5)3": {"spin": "singlet", "reacting_bonds": ["Al–C 1.96 Å, order 1.03"], "charges_e": ["Al +0.57"], "dipole_D": 0.0, "symmetry_number": 3}, "MoO2(C2H5)I": {"spin": "singlet", "reacting_bonds": ["Mo–C 2.09 Å, order 1.03"], "charges_e": ["Mo +0.81"], "dipole_D": 2.95, "symmetry_number": 1}, "Al(C2H5)2I": {"spin": "singlet", "reacting_bonds": ["Al–I 2.47 Å, order 1.15"], "charges_e": ["Al +0.51"], "dipole_D": 2.23, "symmetry_number": 2}}, "reaction_enthalpy_at_298_K_kJ_mol": {"ωB97M-V": -56.0, "PW6B95-D3(BJ)": -48.9, "PBE0-D3(BJ)": -52.0, "r²SCAN-D4": -47.4, "CCSD(T)": -48.9, "range": "8.6 kJ/mol, 17% of their mean size", "signs": "agree"}, "of_which_zero_point_kJ_mol": 1.9, "reaction_entropy_at_298_K_J_mol_K": 11.6, "ωB97M-V_reaction_free_energy_at_1_bar_kJ_mol": {"100 °C": -60.5, "200 °C": -62.0, "300 °C": -63.5, "400 °C": -65.0}, "paths": [{"whole_spin": "singlet", "tries": 296, "path": "The lowest found. A lower one may exist.", "stages": [{"imaginary_mode_cm-1": "94i", "enthalpy_over_the_free_reactants_at_298_K_kJ_mol": {"ωB97M-V": -36.0, "PW6B95-D3(BJ)": -53.6, "PBE0-D3(BJ)": -47.0, "r²SCAN-D4": -50.4, "range": "17.6 kJ/mol, 38% of their mean size", "signs": "agree"}, "of_which_zero_point_kJ_mol": 6.0, "entropy_at_298_K_J_mol_K": -209.2, "parting": ["Mo–I 2.57 Å, order 1.21", "Al–C 2.02 Å, order 0.83"], "forming": ["Mo–C 3.07 Å, order 0.22", "Al–I 4.53 Å, order 0.00"], "other_bonds_between_the_two": ["O–Al 1.98 Å, order 0.39"], "charge_on_the_first_reactants_atoms_e": 0.2, "structure_Å": "Mo 0.00 0.00 0.00; I 1.09 2.13 -0.88; I -1.84 -0.37 -1.75; O 1.21 -1.12 -0.02; O -0.50 0.36 1.59; Al -1.12 -1.19 2.64; C -1.08 -2.61 1.20; H -2.07 -3.04 1.46; H -1.19 -2.44 0.12; C 0.01 -3.67 1.43; H -0.19 -4.61 0.88; H 0.12 -3.92 2.49; H 0.99 -3.31 1.09; C 0.26 -1.36 4.03; H 0.18 -2.35 4.52; H 0.03 -0.63 4.83; C 1.70 -1.14 3.53; H 1.82 -0.14 3.08; H 2.45 -1.22 4.34; H 1.97 -1.87 2.76; C -2.96 -0.62 3.06; H -3.45 -1.43 3.62; H -2.94 0.24 3.75; C -3.80 -0.28 1.81; H -4.84 -0.01 2.05; H -3.37 0.57 1.26; H -3.84 -1.13 1.11"}], "lowest_complexes_found": [{"what": "the products' complex", "enthalpy_over_the_free_reactants_at_298_K_kJ_mol": {"ωB97M-V": -159.7, "PW6B95-D3(BJ)": -167.2, "PBE0-D3(BJ)": -159.4, "r²SCAN-D4": -147.5, "range": "19.7 kJ/mol, 12% of their mean size", "signs": "agree"}, "entropy_at_298_K_J_mol_K": -200.1, "parting": ["Mo–I 2.97 Å, order 0.62", "Al–C 4.15 Å, order 0.00"], "forming": ["Mo–C 2.10 Å, order 1.08", "Al–I 2.65 Å, order 0.54"], "other_bonds_between_the_two": ["O–Al 1.87 Å, order 0.61"], "charge_on_the_first_reactants_atoms_e": -0.02}, {"what": "the reactants' complex", "enthalpy_over_the_free_reactants_at_298_K_kJ_mol": {"ωB97M-V": -52.7, "PW6B95-D3(BJ)": -65.2, "PBE0-D3(BJ)": -61.2, "r²SCAN-D4": -66.6, "range": "13.9 kJ/mol, 23% of their mean size", "signs": "agree"}, "entropy_at_298_K_J_mol_K": -181.3, "parting": ["Mo–I 2.55 Å, order 1.20", "Al–C 1.98 Å, order 1.00"], "forming": ["Mo–C 3.81 Å, order 0.00", "Al–I 5.21 Å, order 0.00"], "other_bonds_between_the_two": ["O–Al 2.04 Å, order 0.33"], "charge_on_the_first_reactants_atoms_e": 0.25}]}], "rates": {"°C": [100, 200, 300, 400], "log10_rate_constant_cm3_per_molecule_and_s": {"ωB97M-V": [-12.3, -13.2, -13.8, -14.2], "PW6B95-D3(BJ)": [-10.1, -11.3, -12.2, -12.8], "PBE0-D3(BJ)": [-10.8, -12.0, -12.8, -13.3], "r²SCAN-D4": [-10.4, -11.7, -12.5, -13.1], "range": [2.2, 1.9, 1.6, 1.4]}, "ωB97M-V_log10_chance_per_collision": [-2.7, -3.7, -4.3, -4.7], "ωB97M-V_limited_at_300_°C_by": "a saddle", "ωB97M-V_tunnelling_factor_at_the_highest_saddle": [1.0, 1.0, 1.0, 1.0]}, "doubts": ["Some of these results are doubtful; see the notes after them."], "notes_on_the_results": {"doubts": ["Its highest saddle lies below the free reactants in electronic energy, where transition-state theory overstates the rate. No barrier was sought on the way into the complex before it."]}, "run_times": ["search over shapes, conformers and spins, with the learned potential OrbMol-v2, 4 runs (5 to 22 atoms): 18 to 98 s each on 4 vCPUs (AMD EPYC).", "ωB97X-D3(BJ) relaxations and vibrations, and single points in four functionals, in PySCF, 4 runs (5 to 22 atoms): 438 to 856 s each on 8 vCPUs (AMD EPYC, Intel Xeon).", "search for a reaction's path, with the learned potential OrbMol-v2, 2 runs (27 atoms): 879 to 1,242 s each on 16 vCPUs (Intel Xeon).", "ωB97X-D3(BJ) saddle search and vibrations, and single points in four functionals, in PySCF (27 atoms): 3,766 s on 16 vCPUs (Intel Xeon).", "ωB97X-D3(BJ) relaxation of a complex, its vibrations, and single points in four functionals, in PySCF, 2 runs (27 atoms): 5,107 to 6,907 s each on 16 vCPUs (AMD EPYC, Intel Xeon).", "CCSD(T) in a triple-zeta basis, and MP2 in that and a quadruple-zeta one, in PySCF (5 atoms): 1,362 s on 8 vCPUs (AMD EPYC).", "CCSD(T) in a triple-zeta basis, and MP2 in that and a quadruple-zeta one, in PySCF (22 atoms): 1,993 s on 32 vCPUs (AMD EPYC).", "CCSD(T) in a triple-zeta basis, and MP2 in that and a quadruple-zeta one, in PySCF, 2 runs (11 to 16 atoms): 935 to 2,051 s each on 16 vCPUs (AMD EPYC)."]}